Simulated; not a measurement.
{"reaction": "Nb(OH)Cl4 + H2O → Nb(OH)2Cl3 + HCl", "what": "Protolysis in the gas: the OH of H2O takes the place of Cl on Nb, and that leaves with its H.", "about": "One reaction of two uncharged molecules in the gas. The first is a precursor for atomic layer or chemical vapour deposition, a fragment of one or the product of its earlier exchanges, and the other a co-reactant, etchant, by-product or radical that it may meet. Such reactions run where doses overlap, and are only analogues of those on a surface. The reaction was listed by rule, so the same pair may react faster in another way, and its molecules may never have been made. Each is taken as a monomer, though some, such as BH3 and many of Al's, dimerise. Formulas show which atoms are joined, and no multiple bonds.", "method": {"program": "PySCF 2.15.1, in Gaussian basis sets with density fitting. Elements beyond Kr have scalar-relativistic core potentials, and lighter ones no relativity.", "search": "The learned potential OrbMol-v2 searched each molecule's shapes, conformers and spins. It sought the path from random guesses with the bonds half made, and by drawing the free molecules together, and followed each saddle down on both sides. Isomers of one complex are taken to interconvert freely.", "structures": "The lowest few forms of each molecule and the lowest path's saddles were relaxed in ωB97X-D3(BJ), in def2-TZVP with def2-SVP on C and H. So were that path's intermediates, and the reactants' complex and the deepest one where the potential binds them by over 34 kJ/mol, in one whole spin. That functional also gave the harmonic vibrations (by finite differences), the dipoles, the Mayer bond orders and the Hirshfeld charges, whose free atoms are spherical, spin-restricted Hartree–Fock ones.", "energies": "Single points on those structures in def2-TZVPD, with no counterpoise correction. ωB97M-V is the main method, and each molecule has the spin that is lowest in it. Open shells are unrestricted, and so is a singlet saddle, pair's complex or molecule with a partly filled d shell, where ωB97X-D3(BJ) finds that lower. Those states were tested for stability only in that functional, from which the others start. The d⁰ molecules of Cr, Ru and Os were tested too, unless a doubt says otherwise, but are taken as open shells only where all four functionals prefer that by 8 kJ/mol or more, since exact exchange favours it. Other singlet molecules are restricted and untested. r²SCAN has no exact exchange, and usually puts barriers too low. Spin–orbit coupling is left out, but for the levels of free O, OH and halogen atoms, which are from separate first-order PBE0 runs in our DFT code.", "CCSD(T)": "On restricted Hartree–Fock orbitals with a frozen core, in def2-TZVPP, plus MP2's change on going to def2-QZVPP. It isn't extrapolated to a complete basis. Transition metals' outer s and p shells, and the d shells of Ga to Br and In to I, are correlated in these valence bases with no counterpoise correction, which overbinds their saddles and complexes (by up to 26 kJ/mol, or 39%, in a few tests in MP2).", "thermal_terms": "Ideal gases at 1 bar, of rigid rotors with unscaled harmonic vibrations, each in one conformer. The entropy of modes under about 100 cm⁻¹ is damped by Grimme's formula. All the methods share these terms.", "rates": "Transition-state theory from the free reactants over each saddle, with Eckart's tunnelling. That is in series with their meeting, as hard spheres 5 Å across, and with the products' parting, by detailed balance with such a meeting (or for a single product, with its falling apart at kT/h). They're forward rates, in the limit of high pressure, with any complex in a steady state. An error of 10 kJ/mol changes one eightfold at 300 °C. The shared entropies' error can be tenfold too, and isn't in the spread."}, "known_errors": ["Against measurements on small molecules, ωB97M-V missed three of our five marks. Its reaction enthalpies are off by 7 kJ/mol on average (8%) in 27 cases with no transition metal, which passed, and by 20 (24%) in 14 with one, which missed. Its 16 rates of abstraction are off threefold on average, which passed. Its 12 other rates are off twentyfold, and their changes between like cases by 106%, which missed. The worst are its only two of transition metals: Ti(NMe2)4 with NH3 is ten million times too slow, for no known reason, and Fe(CO)4 with H2, which changes spin, 20,000 times too fast. Its 20 activation energies are off by 7 kJ/mol (42%), which missed. In that order CCSD(T), which lacks that Ti case, is off by 6%, 16%, elevenfold, eightfold and 21%. Four more cases have no calculated rate. Nearly all the rates are of silanes and germanes, and none is of Mo, W, Ru, Rh or Ir, nor of an exchange between centres, a silylation, an addition to an oxo or a transfer of O.", "In 47 random cases with a rate, most of them small, a separate search from other random starts gave one over ten times higher in 1 (2%), by 300,000 times, and over ten times lower in 2.", "DFT refines only the potential's lowest saddle for a stage, unless that fails. "], "molecules": {"Nb(OH)Cl4": {"spin": "singlet", "reacting_bonds": ["Nb–Cl 2.27 Å, order 1.13"], "charges_e": ["Nb +0.81"], "dipole_D": 1.62, "symmetry_number": 1}, "H2O": {"spin": "singlet", "reacting_bonds": ["H–O 0.96 Å, order 1.00"], "dipole_D": 2.05, "symmetry_number": 2}, "Nb(OH)2Cl3": {"spin": "singlet", "reacting_bonds": ["Nb–O 1.87 Å, order 1.14"], "charges_e": ["Nb +0.85"], "dipole_D": 0.98, "symmetry_number": 2}, "HCl": {"spin": "singlet", "reacting_bonds": ["H–Cl 1.28 Å, order 0.99"], "dipole_D": 1.26, "symmetry_number": 1}}, "reaction_enthalpy_at_298_K_kJ_mol": {"ωB97M-V": -9.1, "PW6B95-D3(BJ)": -1.5, "PBE0-D3(BJ)": 0.2, "r²SCAN-D4": -4.9, "CCSD(T)": -5.5, "range": "9.3 kJ/mol, of values near zero", "signs": "too near zero to tell"}, "of_which_zero_point_kJ_mol": -4.4, "reaction_entropy_at_298_K_J_mol_K": -14.3, "ωB97M-V_reaction_free_energy_at_1_bar_kJ_mol": {"100 °C": -3.9, "200 °C": -2.7, "300 °C": -1.7, "400 °C": -0.8}, "paths": [{"whole_spin": "singlet", "tries": 264, "path": "The lowest found. A lower one may exist.", "stages": [{"saddle_between": "the reactants' complex and the products' complex, by descents in DFT", "imaginary_mode_cm-1": "510i", "enthalpy_over_the_free_reactants_at_298_K_kJ_mol": {"ωB97M-V": 1.8, "PW6B95-D3(BJ)": 7.5, "PBE0-D3(BJ)": 2.5, "r²SCAN-D4": -6.6, "CCSD(T)": 6.5, "range": "14.1 kJ/mol, of values near zero", "signs": "differ"}, "of_which_zero_point_kJ_mol": -2.9, "entropy_at_298_K_J_mol_K": -155.2, "parting": ["Nb–Cl 2.80 Å, order 0.45", "H–O 1.42 Å, order 0.24"], "forming": ["Nb–O 2.02 Å, order 0.78", "H–Cl 1.42 Å, order 0.68"], "charge_on_the_first_reactants_atoms_e": 0.03, "structure_Å": "Nb 0.00 0.00 0.00; Cl -2.05 1.89 -0.29; Cl 1.52 -1.59 0.45; Cl 1.03 1.65 1.32; Cl -1.52 -1.38 -1.03; O 0.62 0.79 -1.54; H 0.50 1.63 -2.00; O -1.32 0.00 1.53; H -2.02 1.01 0.82; H -0.98 0.41 2.34"}], "lowest_complexes_found": [{"what": "the reactants' complex", "enthalpy_over_the_free_reactants_at_298_K_kJ_mol": {"ωB97M-V": -71.3, "PW6B95-D3(BJ)": -64.9, "PBE0-D3(BJ)": -63.0, "r²SCAN-D4": -65.8, "range": "8.3 kJ/mol, 13% of their mean size", "signs": "agree"}, "entropy_at_298_K_J_mol_K": -138.7, "parting": ["Nb–Cl 2.33 Å, order 1.04", "H–O 0.97 Å, order 0.94"], "forming": ["Nb–O 2.31 Å, order 0.37", "H–Cl 2.69 Å, order 0.00"], "charge_on_the_first_reactants_atoms_e": -0.19}]}], "rates": {"°C": [100, 200, 300, 400], "log10_rate_constant_cm3_per_molecule_and_s": {"ωB97M-V": [-14.7, -14.5, -14.3, -14.1], "PW6B95-D3(BJ)": [-15.5, -15.1, -14.8, -14.6], "PBE0-D3(BJ)": [-14.8, -14.5, -14.3, -14.2], "r²SCAN-D4": [-13.6, -13.6, -13.5, -13.5], "CCSD(T)": [-15.3, -15.0, -14.7, -14.5], "range": [1.9, 1.5, 1.3, 1.1]}, "ωB97M-V_log10_chance_per_collision": [-5.4, -5.2, -5.1, -5.0], "ωB97M-V_limited_at_300_°C_by": "a saddle", "ωB97M-V_tunnelling_factor_at_the_highest_saddle": [1.2, 1.1, 1.1, 1.1]}, "run_times": ["search over shapes, conformers and spins, with the learned potential OrbMol-v2, 4 runs (2 to 8 atoms): 10 to 36 s each on 4 vCPUs (AMD EPYC, Intel Xeon).", "ωB97X-D3(BJ) relaxations and vibrations, and single points in four functionals, in PySCF, 2 runs (7 to 8 atoms): 749 to 1,070 s each on 8 vCPUs (AMD EPYC).", "ωB97X-D3(BJ) relaxations and vibrations, and single points in four functionals, in PySCF, 2 runs (2 to 3 atoms): 8 to 18 s each on 4 vCPUs (AMD EPYC).", "search for a reaction's path, with the learned potential OrbMol-v2, 2 runs (10 atoms): 197 to 226 s each on 16 vCPUs (AMD EPYC, Intel Xeon).", "ωB97X-D3(BJ) saddle search and vibrations, and single points in four functionals, in PySCF (10 atoms): 2,433 s on 8 vCPUs (Intel Xeon).", "ωB97X-D3(BJ) relaxation of a complex, its vibrations, and single points in four functionals, in PySCF (10 atoms): 1,002 s on 8 vCPUs (AMD EPYC).", "CCSD(T) in a triple-zeta basis, and MP2 in that and a quadruple-zeta one, in PySCF, 3 runs (7 to 10 atoms): 694 to 2,557 s each on 16 vCPUs (AMD EPYC, Intel Xeon).", "CCSD(T) in a triple-zeta basis, and MP2 in that and a quadruple-zeta one, in PySCF, 2 runs (2 to 3 atoms): 4 to 5 s each on 4 vCPUs (AMD EPYC)."]}